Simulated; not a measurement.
{"formula": "Fr2RuO2F4", "space_group": "C2/m", "property": "magnetic ground state among collinear orders", "method": {"name": "r²SCAN", "program": "dft", "known_error": "On insulators without a U in our tests, it told rightly whether a magnet has a net moment or is an antiferromagnet in 124 of 135, missed measured ordered moments by 0.4 μB on average, and gave an order to 9 of 22 that really have none."}, "notes": ["The values leave out spin–orbit coupling.", "Nearly all the compounds of Fr from which the hull is built are copies of like elements' compounds, so a missing competing phase is likelier than usual.", "The gap in r²SCAN is typically 20 to 30% too narrow, by our tests."], "values": {"magnetic_order": "none", "kind_of_order_is_decided_in_this_method": true, "net_moment_μB_per_formula_unit": 0.0}, "structure": {"cell": {"a": 10.9, "b": 6.446, "c": 5.065, "beta": 89.89}, "sites": [["Fr", "4i", 0.3373, 0, 0.7036], ["Ru", "2a", 0, 0, 0], ["O", "4i", 0.1223, 0, 0.2127], ["F", "8j", 0.0806, 0.2225, 0.7938]], "relaxed_in": "r²SCAN", "starting_structure": "a guess, made by putting other elements into another crystal's structure, with its cell estimated from like compounds, by learned potentials and a fit to DFT's volumes"}, "ground_state": {"method": "r²SCAN", "program": "dft", "energy_above_hull_meV_per_atom": 0}, "notes_on_the_results": {"notes": ["No moments survive from a start with parallel spins."]}}